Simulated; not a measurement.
{"formula": "LaPd2PtGe", "space_group": "I4mm", "property": "plasma frequency and Fermi velocity", "method": {"name": "r²SCAN", "program": "The DFT code and BoltzTraP2 26.3.1", "known_error": "In our tests on 28 metals, its plasma frequencies missed the measured ones by 13% in the median and were mostly too high, most of all in the magnets Fe and FeSn, at 1.7 and 2.6 times the measured."}, "notes": ["BoltzTraP2 interpolated the bands from 187 irreducible k-points. The sums over the Fermi surface are at 300 K, without spin–orbit coupling. The plasma frequency is Drude's, unscreened. All electrons are taken to have one mean free path λ, which isn't calculated. Correlations that make electrons heavier are left out."], "structure": {"cell": {"a": 4.142, "c": 11.253}, "sites": [["La", "2a", 0, 0, 0], ["Pd", "4b", 0, 0.5, 0.2446], ["Pt", "2a", 0, 0, 0.5795], ["Ge", "2a", 0, 0, 0.364]], "relaxed_in": "r²SCAN", "starting_structure": "a guess, made by putting other elements into another crystal's structure, and relaxing or resizing it with learned potentials"}, "values": {"plasma_frequency_eV": 3.82, "rms_fermi_velocity_1e5_m_per_s": 4.7, "resistivity_times_mean_free_path_1e-16_ohm_m2": 16.6, "lowest_plasma_frequency_eV": 3.5, "highest_plasma_frequency_eV": 4.39, "resistivity_times_mean_free_path_along_best_axis_1e-16_ohm_m2": 13.8, "resistivity_times_mean_free_path_along_worst_axis_1e-16_ohm_m2": 18.4}, "ground_state": {"method": "r²SCAN", "program": "dft", "energy_above_hull_meV_per_atom": 0, "magnetic_order": "none"}, "notes_on_the_results": {"notes": ["The plasma frequency is 3.50 eV in the ab plane and 4.39 along c, with a root mean square of 3.82. On their own k-mesh, these sums have 0.49 states per eV and atom at the Fermi level.", "The resistivity times λ is 18.4 × 10⁻¹⁶ Ω m² in the ab plane and 13.8 along c, with a harmonic mean of 16.6."]}, "run_times": {"this_property": ["r²SCAN single point with band energies, 3 runs (5 atoms, 512 k-points): from 17 s (bands at 87 k-points) to 32 s (bands at 320 k-points) on 4 vCPUs (AMD EPYC), summing to 70 s.", "BoltzTraP2, band interpolation and Boltzmann transport, 2 runs (5 atoms, 3 bands): 5 s (187 irreducible k-points) and 6 s (87 irreducible k-points) on 4 vCPUs (AMD EPYC).", "Together these used 5.4 vCPU-minutes."]}}